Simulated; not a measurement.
{"formula": "Rb3LuP2", "space_group": "Ibam", "property": "effective masses", "method": {"name": "r²SCAN+rVV10 without spin–orbit coupling or phonons, as the bare bands' conductivity masses, averaged over each edge's carriers at 300 K", "program": "The DFT code and BoltzTraP2 26.3.1", "known_error": "In our tests against HSE06 with spin–orbit coupling, r²SCAN's mean masses were 8% off for the electrons of 12 semiconductors and 13% off for the holes of nine, which were mostly too light."}, "notes": ["A carrier's mass is the harmonic mean over directions.", "The distance to the next band is the least at one k-point, among the states within 0.1 eV of the edge.", "The remaining notes are on the crystal's structure and ground state.", "The gap in r²SCAN+rVV10 is typically 20 to 30% too narrow, by our tests."], "values": {"electron_mass_mₑ": 0.4, "electron_masses_by_direction_mₑ": {"along a": 0.37, "along c": 0.41, "along b": 0.44}, "electron_density_of_states_mass_mₑ": 0.39, "effective_density_of_conduction_states_at_300_K_per_cm3": 6.1e+18, "conduction_bottom_at": "Γ", "distance_to_the_next_conduction_band_eV": 0.77, "hole_mass_mₑ": 0.93, "hole_masses_by_direction_mₑ": {"along c": 0.51, "along a": 0.89, "along b": 5.8}, "hole_density_of_states_mass_mₑ": 1.2, "effective_density_of_valence_states_at_300_K_per_cm3": 3.5e+19, "valence_top_at": "Γ", "distance_to_the_next_valence_band_eV": 0.33}, "structure": {"cell": {"a": 8.03, "b": 15.171, "c": 6.994}, "sites": [["Rb", "4a", 0, 0, 0.25], ["Rb", "8j", 0.2193, 0.3118, 0], ["Lu", "4b", 0.5, 0, 0.25], ["P", "8j", 0.1828, 0.594, 0]], "relaxed_in": "r²SCAN+rVV10", "starting_structure": "a guess, made by putting other elements into another crystal's structure, and relaxing or resizing it with learned potentials"}, "ground_state": {"method": "r²SCAN+rVV10", "program": "dft", "energy_above_hull_meV_per_atom": 9, "magnetic_order": "none"}, "run_times": {"this_property": ["r²SCAN+rVV10 single point with band energies, 5 runs (12 atoms, 24 k-points): from 7 s (bands at 30 k-points) to 15 s (bands at 320 k-points) on 16 vCPUs, summing to 61 s.", "r²SCAN+rVV10 single point with band energies (12 atoms, 24 k-points, bands at 25 k-points): 11 s on 4 vCPUs (AMD EPYC).", "BoltzTraP2, band interpolation and Boltzmann transport (12 atoms, 3 bands, 314 irreducible k-points): 10 s on 4 vCPUs (AMD EPYC).", "Together these used 18 vCPU-minutes."]}}